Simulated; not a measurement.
{"subject": "Segregation of Si to the Σ11 (113)[1-10] symmetric tilt boundary of W (bcc)", "series": ["Guests at the Σ11 (113)[1-10] symmetric tilt boundary of W (bcc), in which the guest changes", "Si at the grain boundaries of W (bcc), in which the boundary changes", "Si at the Σ11 (113)[1-10] symmetric tilt boundary of bcc metals, in which the host changes"], "method": "Plane-wave PAW r²SCAN, at a cutoff of 330 eV, with no spin–orbit coupling, zero-point energy or entropy. The periodic cell has 168 sites and one guest for every 1.00 nm² of the boundary, 10.0 Å from its images. Its size is fixed, and its second boundary, whose atoms are held, is 13.7 Å away. The learned potential PET-MAD proposed forms at the boundary from 78 starts. r²SCAN relaxed 7 of those forms, mostly the likeliest to be lowest. The perfect crystal, in a cell of 128 sites, was searched likewise. The starts had the guest both on sites and in holes, and an atom that it replaces goes to the perfect crystal. A guest beside a vacancy wasn't tried, and a large one may lie lower there. Relaxations ran to 0.015 eV/Å, looser than the program's default, on 4 k-points with a Gaussian smearing of 0.25 eV. Each energy is a single point on 21 k-points, at a smearing of 0.15 eV, with a search for lower electronic states, extrapolated to no smearing. In those the program solves a few k-points and interpolates to the rest, which isn't its default, and the search's trials take a coarser mesh. The other cells' meshes are about as dense. The other methods are such single points on r²SCAN's lowest structures, scaled to their own volume of W: PBEsol (330 eV, lengths × 0.9952) and RPBE (330 eV, lengths × 1.0091). Neighbours are an element's atoms up to 1.25 times as far as its nearest. A segregation energy is a form's energy less that of the guest's lowest form in the perfect crystal, so a negative one means that the boundary binds it. Whether the guest would dissolve or precipitate isn't tested.", "known_errors": "In our tests on 14 cases in metals, twice the area moved the lowest segregation energy by 0.04 eV on average (6% of the mean size, and at most 0.20 eV), and the change in the work of separation by 0.05 eV on average (5% of the mean size, and at most 0.39 eV). Harder searches on other potentials found a form over 0.05 eV lower, in the bulk or at the boundary, in none of 40 random cases, and on the faces in 1 of 40.", "lab_check": "This sort missed its lab check, of segregation energies in metals. Differences between guests' enthalpies in one metal were off by 0.43 eV, or 139% of their measured size. The median of three of our higher-energy boundaries stood for a polycrystal. Ours is the lowest site's energy at 0 K, while a measurement is made hot, and averages over many sites.", "clean_boundary": {"method": "r²SCAN", "crystal": "bcc", "sigma": 11, "disorientation_deg": 50.48, "energy_J_m2": 2.599, "excess_volume_A": 0.32, "work_of_separation_J_m2": 5.39, "roomiest_hole_radius_A": 2.25, "roomiest_hole_radius_in_the_bulk_A": 1.77, "repeat_in_coincidence_cells": 1, "found_by": "A search of 2,566 trials on interatomic potentials, ranked by the learned PET-MAD, varied the grains' slide, the boundary's number of atoms and its repeat, at the crystal's composition. r²SCAN relaxed the lowest candidates, and this is the lowest of those that ended soundly, or the simplest that ties with it."}, "in_the_perfect_crystal": [{"form": "in place of W", "r²SCAN": {"site_without_the_guest": {"neighbours": "14 W at a mean 2.92 Å", "Voronoi_volume_A3": 15.9}, "guest_to_neighbours_A": {"W": [2.75, 2.75, 2.75, 2.75, 2.75, 2.75, 2.75, 2.75, 3.14, 3.14, 3.14, 3.14, 3.14, 3.14]}, "guest_Voronoi_volume_A3": 15.9, "largest_move_of_the_host_A": 0.03, "guest_Bader_charge_e": -0.4}}], "at_the_boundary": [{"form": "in place of W, on the plane (the tightest site)", "such_places_per_nm2": 3.0, "r²SCAN": {"site_without_the_guest": {"neighbours": "11 W at a mean 2.78 Å", "Voronoi_volume_A3": 15.4}, "guest_to_neighbours_A": {"W": [2.5, 2.53, 2.64, 2.64, 2.64, 2.64, 2.64, 2.88, 2.89, 2.95, 2.96]}, "guest_Voronoi_volume_A3": 14.3, "largest_move_of_the_host_A": 0.15, "guest_Bader_charge_e": -0.52, "segregation_energy_eV": -1.91}}, {"form": "interstitial, on the plane", "such_places_per_nm2": 6.0, "r²SCAN": {"nearest_site_of_the_clean_cell_A": 1.82, "guest_to_neighbours_A": {"W": [2.4, 2.41, 2.48, 2.51, 2.51, 2.52, 2.73, 2.92]}, "guest_Voronoi_volume_A3": 14.2, "largest_move_of_the_host_A": 0.77, "guest_Bader_charge_e": -0.61, "segregation_energy_eV": -1.12}}, {"form": "in place of W, 1.4 Å from the plane", "such_places_per_nm2": 3.0, "r²SCAN": {"site_without_the_guest": {"neighbours": "11 W at a mean 2.84 Å", "Voronoi_volume_A3": 16.1}, "guest_to_neighbours_A": {"W": [2.52, 2.58, 2.65, 2.65, 2.67, 2.67, 2.86, 2.92, 3.01, 3.07, 3.07]}, "guest_Voronoi_volume_A3": 15.5, "largest_move_of_the_host_A": 0.22, "guest_Bader_charge_e": -0.44, "segregation_energy_eV": -1.09}}, {"form": "in place of W, 1.2 Å from the plane", "such_places_per_nm2": 3.0, "r²SCAN": {"site_without_the_guest": {"neighbours": "11 W at a mean 2.82 Å", "Voronoi_volume_A3": 15.7}, "guest_to_neighbours_A": {"W": [2.53, 2.58, 2.66, 2.66, 2.66, 2.66, 2.82, 2.9, 2.91, 3.08, 3.08]}, "guest_Voronoi_volume_A3": 15.2, "largest_move_of_the_host_A": 0.15, "guest_Bader_charge_e": -0.45, "segregation_energy_eV": -1.09}}, {"form": "interstitial, on the plane", "such_places_per_nm2": 3.0, "r²SCAN": {"nearest_site_of_the_clean_cell_A": 2.15, "guest_to_neighbours_A": {"W": [2.37, 2.41, 2.43, 2.45, 2.49, 2.51, 2.51]}, "guest_Voronoi_volume_A3": 13.5, "largest_move_of_the_host_A": 0.24, "guest_Bader_charge_e": -0.6, "segregation_energy_eV": -0.97}}, {"form": "in place of W, 2.2 Å from the plane", "such_places_per_nm2": 3.0, "r²SCAN": {"site_without_the_guest": {"neighbours": "9 W at a mean 2.82 Å", "Voronoi_volume_A3": 17.1}, "guest_to_neighbours_A": {"W": [2.49, 2.54, 2.71, 2.71, 2.72, 2.8, 3.01, 3.02, 3.02]}, "guest_Voronoi_volume_A3": 16.9, "largest_move_of_the_host_A": 0.15, "guest_Bader_charge_e": -0.45, "segregation_energy_eV": -0.77}}, {"form": "in place of W, 0.2 Å from the plane (the roomiest site)", "such_places_per_nm2": 3.0, "r²SCAN": {"site_without_the_guest": {"neighbours": "10 W at a mean 3.02 Å", "Voronoi_volume_A3": 20.3}, "guest_off_that_site_A": 0.5, "guest_to_neighbours_A": {"W": [2.62, 2.74, 2.74, 2.75, 2.76, 3.06, 3.06, 3.08, 3.09, 3.09]}, "guest_Voronoi_volume_A3": 19.8, "largest_move_of_the_host_A": 0.08, "guest_Bader_charge_e": -0.3, "segregation_energy_eV": 0.05}}], "lowest_form": {"segregation_energy_eV": {"r²SCAN": -1.91, "PBEsol": -1.71, "RPBE": -1.71}, "agreement": "The methods agree on the sign. In r²SCAN, PBEsol and RPBE the boundary binds the guest. They span 0.20 eV, or 10% of the largest."}, "cohesion": {"method": "The cell is parted at the weakest cut that was found for the clean boundary (others may be as weak) by 13 Å of vacuum, with a dipole correction, and relaxed. The change in the work of separation is the guest's energy on the faces less that in its lowest form at the boundary (Rice and Wang's measure), so a positive one strengthens it and a negative one embrittles it. This is ideal brittle parting, with no plasticity, and it matters only as far as the guest gathers there. r²SCAN relaxed 1 of the potential's forms on the faces. Some places that would also draw an added W atom out of the perfect crystal aren't counted for an added guest.", "lab_check": "This sort passed its lab check, of the sign of a guest's effect on cohesion in metals. Most of those measurements are loose, and the size of the change is unchecked.", "with_the_guest_in_its_lowest_form_on_or_just_under_either_face": {"form": "in place of W, in the outermost plane of a face", "r²SCAN": {"site_without_the_guest": {"neighbours": "5 W at a mean 2.70 Å"}, "guest_to_neighbours_A": {"W": [2.54, 2.57, 2.57, 2.59, 2.78]}, "largest_move_of_the_host_A": 0.09, "guest_Bader_charge_e": -0.59, "change_in_work_function_eV": 0.01, "segregation_energy_eV": -2.81}, "change_in_work_of_separation_eV_per_guest": {"r²SCAN": -0.9, "PBEsol": -0.8, "RPBE": -0.83}, "at_this_coverage": {"r²SCAN": {"J_m2": -0.14, "percent_of_the_clean_work": -2.7}}, "agreement": "The methods agree on the sign. In r²SCAN, PBEsol and RPBE it lowers the work of separation of the boundary. They span 0.10 eV, or 11% of the largest."}, "with_the_guest_left_where_that_cut_finds_it": "the same form"}, "structure": {"about": "The lowest form at the boundary, relaxed in r²SCAN, in Å, from the guest outwards. The boundary is normal to z.", "cell": [[6.722, 7.432, 0.0], [-6.722, 7.432, 0.0], [0.0, 0.0, 27.399]], "atoms": "Si 0.00 0.00 0.00; W 0.00 -1.40 -2.08; W 0.00 -1.46 2.06; W 2.22 0.62 -1.28; W -2.22 0.62 -1.28; W 2.22 0.61 1.30; W -2.22 0.61 1.30; W 0.00 2.64 0.03; W 0.00 1.31 2.57; W 0.00 1.37 -2.55; W -2.11 -2.05 0.30; W 2.11 -2.05 0.30; W 2.23 -0.71 -3.52; W -2.24 -0.71 -3.52; W 2.23 -0.76 3.53; W -2.24 -0.76 3.53; W 0.00 -4.02 -1.45; W -2.24 3.35 1.50; W 2.25 3.36 1.50; W 2.24 3.40 -1.44; W -2.24 3.40 -1.44; W 0.00 -4.10 1.52; W 4.48 -0.10 -0.01; W -4.48 -0.10 -0.01; W 0.00 0.00 -4.93; W 0.00 -0.06 4.95; W 2.24 -3.37 -2.88; W -2.24 -3.37 -2.88; W 0.00 4.00 2.95; W 0.00 4.05 -2.89; W -2.24 2.06 -3.96; W 2.24 2.06 -3.96; W -2.24 2.00 4.00; W 2.24 2.00 4.00; W 2.24 -3.44 2.95; W -2.24 -3.44 2.95; W 4.48 -1.47 2.14; W -4.48 -1.47 2.14; W 0.00 -2.71 -4.41; W 4.49 -1.43 -2.16; W -4.49 -1.43 -2.16; W 0.00 -2.78 4.45; W -2.24 -4.77 0.04; W 2.24 -4.77 0.04; W 0.00 5.32 0.23; W 4.48 1.38 -2.57; W -4.48 1.32 2.60; W 4.48 1.32 2.60; W -4.48 1.38 -2.57; W 0.00 2.64 5.40; W 0.00 2.70 -5.38; W 2.24 -2.05 -5.86; W -2.24 -2.05 -5.86; W 2.24 -2.10 5.89; W -2.24 -2.10 5.89; W 4.48 0.00 -4.94; W -4.48 0.00 -4.94; W 0.00 -5.36 -3.97; W 4.48 -0.06 4.96; W -4.48 -0.06 4.96; W 0.00 -5.43 4.01; W 2.24 0.67 -6.35; W -2.24 0.67 -6.35; W -2.24 0.61 6.36; W 2.24 0.61 6.36; W 2.24 4.65 4.45; W -2.24 4.65 4.45; W 2.24 4.71 -4.43; W -2.24 4.71 -4.43; W 0.00 -6.78 -1.30; W 0.00 -6.81 1.31; W 0.00 -1.36 -7.31; W 0.00 -1.42 7.33; W -2.24 -4.73 -5.39; W 2.24 -4.73 -5.39; W 0.00 6.67 3.53; W 2.24 -4.78 5.42; W -2.24 -4.78 5.42; W 0.00 6.73 -3.53; W 0.00 1.35 -7.79; W 0.00 1.29 7.81; W 2.24 3.36 -6.82; W -2.24 3.36 -6.82; W -2.24 3.31 6.85; W 2.24 3.31 6.85; W 0.00 -4.06 -6.82; W 0.00 5.33 5.89; W 0.00 5.38 -5.87; W 0.00 -4.12 6.86; W 4.48 -1.36 -7.32; W -4.48 -1.36 -7.32; W -4.48 -1.43 7.33; W 4.48 -1.43 7.33; W 2.24 -0.70 -8.72; W -2.24 -0.70 -8.73; W -2.24 -0.76 8.74; W 2.24 -0.76 8.74; W 4.48 1.35 -7.79; W -4.48 1.35 -7.79; W -4.48 1.29 7.81; W 4.48 1.29 7.81; W 0.00 4.02 -8.26; W 0.00 3.97 8.29; W 2.24 -3.41 -8.26; W -2.24 -3.41 -8.26; W -2.24 -3.46 8.29; W 2.24 -3.46 8.29; W 0.00 -6.76 -6.35; W 0.00 -6.83 6.37; W 2.24 2.02 -9.23; W -2.24 2.02 -9.23; W -2.24 1.96 9.25; W 2.24 1.96 9.25; W 0.00 -2.75 -9.68; W 0.00 -2.82 9.72; W 0.00 0.00 -10.15; W 0.00 -0.06 10.15; W 0.00 -5.41 -9.23; W 0.00 -5.47 9.25; W 2.24 4.68 -9.68; W -2.24 4.68 -9.68; W 2.24 4.61 9.72; W -2.24 4.61 9.72; W 0.00 6.67 8.74; W 0.00 6.73 -8.73; W 0.00 2.68 -10.73; W 4.48 0.00 -10.15; W -4.48 0.00 -10.15; W -4.48 -0.05 10.16; W 4.48 -0.05 10.16; W 0.00 2.62 10.80; W 2.24 -2.08 -11.09; W -2.24 -2.08 -11.09; W -2.24 -2.14 11.12; W 2.24 -2.14 11.12; W 2.24 0.68 11.53; W -2.24 0.68 11.53; W -2.24 0.71 -11.54; W 2.24 0.71 -11.54; W -2.24 -4.75 -10.73; W 2.24 -4.76 -10.73; W 2.24 -4.81 10.80; W -2.24 -4.81 10.80; W 0.00 5.35 -11.09; W 0.00 5.29 11.12; W 0.00 -1.38 -12.39; W 0.00 -1.40 12.40; W -2.24 3.33 -12.18; W 2.24 3.33 -12.18; W 0.00 -4.10 -12.18; W -2.24 3.28 12.25; W 2.24 3.28 12.25; W 0.00 -4.15 12.25; W -4.48 -1.38 -12.39; W 4.48 -1.38 -12.39; W -4.48 -1.40 12.40; W 4.48 -1.40 12.40; W 0.00 -6.72 -11.54; W 0.00 -6.75 11.53; W 0.00 1.34 -13.41; W -2.24 -0.64 13.69; W 2.24 -0.64 13.69; W -4.48 1.34 -13.41; W 4.48 1.34 -13.41; W 0.00 4.02 -13.66; W -2.24 -3.41 -13.66; W 2.24 -3.41 -13.66; W 0.00 6.79 13.69"}, "run_times": ["relaxations with the learned potential PET-MAD, which propose the guest's sites, 3 runs (128 to 168 atoms): 134 to 306 s each on 16 vCPUs (AMD EPYC, Intel Xeon).", "r²SCAN relaxation, 17 runs (128 to 169 atoms): 111 to 911 s each on 8 vCPUs (AMD EPYC, AMD EPYC 9755, Intel Xeon).", "r²SCAN single point, with a search for lower electronic states, in the DFT code (128 atoms): 31 s on one H200.", "r²SCAN single point, with a search for lower electronic states, in the DFT code, 10 runs (128 to 169 atoms): 715 to 1,488 s each on 16 vCPUs (AMD EPYC, AMD EPYC 9755, Intel Xeon, Intel Xeon 6975P-C).", "PBEsol stresses of the perfect crystal, for its lattice, in the DFT code (1 atoms): 4 s on 16 vCPUs (AMD EPYC).", "PBEsol single point, with a search for lower electronic states, in the DFT code, 2 runs (128 to 168 atoms): 212 to 901 s each on 16 vCPUs (Intel Xeon).", "PBEsol single point, with a search for lower electronic states, in the DFT code (128 atoms): 14 s on one H200.", "RPBE stresses of the perfect crystal, for its lattice, in the DFT code (1 atoms): 5 s on 16 vCPUs (AMD EPYC).", "RPBE single point, with a search for lower electronic states, in the DFT code, 2 runs (128 to 168 atoms): 123 to 902 s each on 16 vCPUs (Intel Xeon).", "RPBE single point, with a search for lower electronic states, in the DFT code (128 atoms): 12 s on one H200.", "PBEsol single point, with a search for lower electronic states, in the DFT code, 3 runs (168 atoms): 30 to 33 s each on one H100.", "RPBE single point, with a search for lower electronic states, in the DFT code, 3 runs (168 atoms): 27 to 35 s each on one H100.", "r²SCAN single point, with a search for lower electronic states, in the DFT code (168 atoms): 71 s on one H100."]}